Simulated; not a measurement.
{"formula": "PdIn6Ga2O8", "space_group": "Fm-3m", "property": "phonon spectrum", "method": {"name": "harmonic phonons by finite displacements in r²SCAN", "program": "The DFT code for the forces and phonopy 4.13 for the interpolation, with our own scripts for the force constants and sums", "known_error": "In our tests of r²SCAN on insulators without moments, the highest optical frequency at Γ, without any longitudinal shift, was typically 1.3% from the measured one (91 crystals) and the entropy at 298 K 1.2% (62), with nine in ten within about 6 and 4%, but one soft polar mode was 30% too low."}, "notes": ["The force constants are from frozen waves at 3 distinct wavevectors, on a superlattice that is at least 14 Å across.", "The LO–TO splitting is from Born charges and ε∞ found by perturbation theory with r²SCAN.", "The sums over the modes are given whether or not the crystal survives to each temperature, and leave out anharmonicity and thermal expansion.", "An instability between the calculated wavevectors could be missed, as could a weak one to a uniform strain.", "The Debye temperature is that of a Debye spectrum with the same mean frequency, and can lie far from the usual one, which rests on the sound waves.", "The dispersion's lines are in the reciprocal axes of the conventional cell, and run from Γ up to the wave that doubles the primitive cell. A point with * is interpolated, which is least sure for the lowest branches, and can make a real mode imaginary. At ζ = 0 the longitudinal modes have their shift for that direction.", "The remaining notes are on the crystal's structure and ground state.", "The gap of an oxide of Zn, Cd, In or tetravalent Sn in r²SCAN is often half the real one."], "structure": {"cell": {"a": 10.011}, "sites": [["Pd", "4a", 0, 0, 0], ["In", "24e", 0.2525, 0, 0], ["Ga", "8c", 0.25, 0.25, 0.25], ["O", "32f", 0.3587, 0.3587, 0.3587]], "relaxed_in": "r²SCAN", "starting_structure": "a guess, made by putting other elements into another crystal's structure, and relaxing or resizing it with learned potentials"}, "values": {"has_imaginary_modes": false, "highest_frequency_cm-1": 629, "optical_frequencies_at_gamma_cm-1": [71, 71, 71, 102, 102, 102, 115, 115, 115, 133, 133, 133, 172, 172, 213, 213, 213, 226, 226, 226, 247, 268, 268, 268, 287, 287, 287, 336, 336, 356, 356, 356, 381, 381, 381, 402, 402, 402, 446, 446, 496, 496, 496, 553, 553, 553, 565, 629], "frequencies_at_zone_boundary_cm-1": {"L": [69, 69, 71, 84, 84, 99, 106, 106, 112, 112, 112, 112, 135, 144, 152, 180, 181, 181, 195, 210, 210, 219, 219, 223, 261, 261, 277, 286, 316, 316, 330, 330, 355, 355, 360, 360, 381, 387, 420, 420, 421, 421, 466, 499, 502, 502, 553, 553, 568, 603, 617], "X": [70, 70, 77, 79, 79, 102, 102, 104, 104, 115, 115, 142, 142, 151, 157, 169, 171, 189, 195, 195, 195, 210, 210, 230, 267, 267, 274, 286, 322, 322, 331, 332, 340, 340, 349, 349, 383, 396, 411, 413, 414, 414, 455, 503, 508, 508, 547, 547, 590, 607, 621]}, "dispersion_cm-1": {"(ζ, 0, 0)": {"ζ = 0": [0, 0, 0, 71, 71, 71, 102, 102, 102, 115, 115, 115, 133, 133, 134, 172, 172, 213, 213, 226, 226, 226, 226, 247, 268, 268, 269, 287, 287, 287, 336, 336, 356, 356, 381, 381, 381, 402, 402, 402, 446, 446, 483, 496, 496, 496, 553, 553, 565, 571, 629], "ζ = 1/2*": [42, 42, 72, 78, 78, 95, 103, 105, 105, 113, 113, 119, 132, 136, 136, 171, 185, 201, 204, 204, 219, 219, 224, 227, 267, 267, 274, 286, 301, 301, 336, 337, 352, 352, 363, 363, 393, 398, 410, 410, 417, 433, 473, 493, 502, 502, 550, 550, 579, 589, 625], "ζ = 1": [70, 70, 77, 79, 79, 102, 102, 104, 104, 115, 115, 142, 142, 151, 157, 169, 171, 189, 195, 195, 195, 210, 210, 230, 267, 267, 274, 286, 322, 322, 331, 332, 340, 340, 349, 349, 383, 396, 411, 413, 414, 414, 455, 503, 508, 508, 547, 547, 590, 607, 621]}, "(ζ, ζ, 0)": {"ζ = 0": [0, 0, 0, 71, 71, 71, 102, 102, 102, 115, 115, 115, 133, 133, 134, 172, 172, 213, 213, 226, 226, 226, 226, 247, 268, 268, 269, 287, 287, 287, 336, 336, 356, 356, 381, 381, 381, 402, 402, 402, 446, 446, 483, 496, 496, 496, 553, 553, 565, 571, 629], "ζ = 1/2*": [61, 71, 76, 80, 83, 99, 105, 110, 110, 112, 114, 121, 127, 132, 153, 180, 185, 185, 198, 207, 210, 211, 219, 226, 261, 267, 275, 288, 309, 311, 333, 334, 345, 355, 355, 360, 386, 403, 409, 415, 422, 429, 468, 484, 501, 518, 536, 554, 588, 592, 620], "ζ = 1": [70, 70, 77, 79, 79, 102, 102, 104, 104, 115, 115, 142, 142, 151, 157, 169, 171, 189, 195, 195, 195, 210, 210, 230, 267, 267, 274, 286, 322, 322, 331, 332, 340, 340, 349, 349, 383, 396, 411, 413, 414, 414, 455, 503, 508, 508, 547, 547, 590, 607, 621]}, "(ζ, ζ, ζ)": {"ζ = 0": [0, 0, 0, 71, 71, 71, 102, 102, 102, 115, 115, 115, 133, 133, 134, 172, 172, 213, 213, 226, 226, 226, 226, 247, 268, 268, 269, 287, 287, 287, 336, 336, 356, 356, 381, 381, 381, 402, 402, 402, 446, 446, 483, 496, 496, 496, 553, 553, 565, 571, 629], "ζ = 1/4*": [45, 45, 71, 76, 76, 76, 100, 107, 107, 113, 113, 122, 122, 131, 145, 177, 177, 206, 213, 213, 214, 221, 221, 233, 265, 265, 276, 286, 298, 298, 337, 337, 355, 355, 371, 371, 381, 395, 409, 409, 436, 436, 476, 495, 499, 499, 553, 553, 568, 584, 625], "ζ = 1/2": [69, 69, 71, 84, 84, 99, 106, 106, 112, 112, 112, 112, 135, 144, 152, 180, 181, 181, 195, 210, 210, 219, 219, 223, 261, 261, 277, 286, 316, 316, 330, 330, 355, 355, 360, 360, 381, 387, 420, 420, 421, 421, 466, 499, 502, 502, 553, 553, 568, 603, 617]}}, "density_of_states": {"bin_width_cm-1": 40, "percent_of_modes": [0, 7, 15, 7, 8, 10, 6, 6, 11, 5, 8, 2, 6, 4, 3, 3]}, "mean_frequency_cm-1": 284, "mean_frequency_by_element_cm-1": {"Pd": 210, "In": 146, "Ga": 234, "O": 409}, "debye_temperature_of_the_mean_frequency_K": 545, "widest_gap_cm-1": 14, "branch_groups": [{"branches": 24, "range_cm-1": [0, 247], "kinetic_energy_percent": {"In": 68, "Ga": 20}}, {"branches": 3, "range_cm-1": [261, 277], "kinetic_energy_percent": {"Pd": 57, "In": 41}}, {"branches": 15, "range_cm-1": [286, 446], "kinetic_energy_percent": {"O": 94}}, {"branches": 6, "range_cm-1": [455, 554], "kinetic_energy_percent": {"O": 88, "Ga": 11}}, {"branches": 2, "range_cm-1": [565, 607], "kinetic_energy_percent": {"O": 96}}, {"branches": 1, "range_cm-1": [616, 629], "kinetic_energy_percent": {"O": 95}}], "zero_point_energy_meV_per_atom": 52.8, "vibrational_free_energy_meV_per_atom": {"50 K": 53, "100 K": 50, "200 K": 38, "298 K": 17, "600 K": -85, "1000 K": -278}, "vibrational_entropy_J_per_K_mol_atoms": {"50 K": 2.0, "100 K": 6.9, "200 K": 16.4, "298 K": 24.1, "600 K": 39.9, "1000 K": 52.2}, "isochoric_heat_capacity_J_per_K_mol_atoms": {"50 K": 4.3, "100 K": 10.1, "200 K": 17.5, "298 K": 20.8, "600 K": 23.7, "1000 K": 24.5}, "isochoric_specific_heat_at_298_K_J_per_g_K": 0.333, "mean_on_site_force_constant_N_per_m": {"Pd": 314, "In": 179, "Ga": 294, "O": 171}, "rms_displacement_along_one_axis_at_298_K_Å": {"Pd": 0.06, "In": 0.076, "Ga": 0.069, "O": 0.079}, "rms_displacement_along_one_axis_at_0_K_Å": {"Pd": 0.031, "In": 0.035, "Ga": 0.037, "O": 0.055}}, "ground_state": {"method": "r²SCAN", "program": "dft", "energy_above_hull_meV_per_atom": 0, "magnetic_order": "none"}, "notes_on_the_results": {"notes": ["The optical frequencies at Γ are without the shift of the longitudinal modes, which takes none above the highest.", "The zone's boundary is listed only where a wave doubles the cell. The softest mode there has 82% of its kinetic energy on In, and moves the atoms mostly across the wavevector. In moves furthest."]}, "run_times": {"this_property": ["r²SCAN single point (17 atoms, 128 k-points): 14 s on 4 vCPUs (AMD EPYC).", "r²SCAN single point, 17 runs: from 16 s (17 atoms, 128 k-points) to 39 s (34 atoms, 64 k-points) on 16 vCPUs (AMD EPYC), summing to 8.0 min.", "r²SCAN DFPT permittivity and Born charges with their ground state (17 atoms, 5×5×5 k-mesh, further k-points of its own for the field's response): 42 s on 16 vCPUs (AMD EPYC).", "phonopy, phonon spectrum and thermal properties from given force constants (17 atoms): 3 s on 4 vCPUs (AMD EPYC).", "phonopy, phonon density of states from given force constants (17 atoms): 2 s on 4 vCPUs (AMD EPYC).", "phonopy, phonon dispersion from given force constants (17 atoms): 2 s on 4 vCPUs (AMD EPYC).", "Together these used 2.3 vCPU-hours."]}}